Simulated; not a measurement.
{"subject": "a clean grain boundary", "material": "Ge (diamond)", "boundary": "Σ51 (117)[1-10] symmetric tilt boundary", "method": "Plane-wave PAW DFT in our DFT code, at 0 K, without vibrations or spin–orbit coupling. The cell is a periodic bicrystal of 152 atoms, with two equivalent boundaries about 15 Å apart. r²SCAN relaxed its atoms (to 0.01 eV/Å, from a shaken start in place of the program's test for saddles) and its third vector, with the other two held at r²SCAN's bulk lattice. The boundary's energy is the bicrystal's excess over the perfect crystal, on the same k-points in the plane. The work of separation is the energy to part one boundary into two faces in the same repeat, so it has no plastic work and no larger reconstruction. The faces are as the cut leaves them, and may keep part of the boundary. r²SCAN relaxed the faces on a coarser mesh, and their energy is on the bicrystal's. The values in HSE06 and PBEsol are single points on r²SCAN's structures, scaled evenly to each method's own bulk volume. The bicrystal's mesh has 4 k-points (3 in HSE06), a Gaussian smearing of 0.01 eV is extrapolated to none, and the smooth cutoff's middle is 450 eV in r²SCAN, 300 eV in HSE06 and 450 eV in PBEsol. The search for lower electronic states was on for these energies.", "search": "Potentials only proposed the structures. 3,054 trials, many with annealing, varied the grains' slide and the boundary's number of atoms, in repeats of up to 2 coincidence cells. Most ran on Tersoff's and Kumagai's potentials for silicon, scaled to this lattice, and the learned potential PET-MAD ranked the best. The first two searches, which were independent, ended on the same energy. r²SCAN relaxed 4 candidates, and this is the lowest that ended soundly, or the simplest within 0.003 J/m² plus 0.7% of it. The cut is the weakest that the potential found among 112 flat and wavy ones, with the two weakest compared in r²SCAN.", "lab_check": "Our energies of semiconductors' boundaries have no lab check, as we found no usable measurement in Si or Ge.", "our_tests": "These are of samples from all our crystals. Of 62 boundaries searched again, about three times as long and from other seeds, 4 fell by 3 to 5% in energy and no other by over 1%. In 30, grains 1.7 times as thick changed the energy by 1.3% on average (at most 6.5%), and the excess volume by 0.03 Å (10% of its mean). Relaxing 13 again, with no symmetry and the program's own tolerances and test for saddles, left 12 within 0.5%, while one grain of the other transformed. On six, VASP's r²SCAN was within 3% of our DFT code's in the work of separation, and in the energy within 4%, or 0.003 J/m² for a twin of 0.02.", "doubts": ["Its work of separation is an upper bound, as a larger repeat or a further search may find a weaker cut.", "Some of these results are doubtful; see the notes after them."], "geometry": {"relation": "The upper grain is the lower one turned by 180° about the boundary's normal.", "disorientation_deg": 22.8, "lower_grain's_directions": {"x": "[1-10]", "y": "[77-2]"}, "r²SCAN_lattice_constants_A": [5.677, 5.677, 5.677], "in_series": ["symmetric tilt about [1-10], at 22.8° (the tilt angle, which is 0° on (001))"]}, "boundary_energy_J_m2": {"r²SCAN": 0.522, "HSE06": 0.509, "PBEsol": 0.435}, "work_of_separation_J_m2": {"r²SCAN": 1.78, "HSE06": 1.74, "PBEsol": 1.62}, "agreement": "The methods agree on the sign of the boundary's energy, and span 17% of r²SCAN's value. The methods agree on the sign of the work of separation, and span 9% of r²SCAN's value.", "r²SCAN_plain_faces": {"about": "r²SCAN relaxed the perfect crystal's slab, 14 Å thick or more and in its smallest repeat, at the flat cut on this plane that the potential found weakest. Where the grains' planes differ, it's the mean of their two slabs. They weren't rebuilt, and here lie well above the faces that the boundary's own cut leaves. The work to those faces is the work of that cleaving less the boundary's energy.", "work_of_cleaving_the_perfect_crystal_J_m2": 2.77, "work_of_separation_to_those_faces_J_m2": 2.25}, "r²SCAN_form": {"about": "A bond joins atoms within 3.07 Å. An atom is disturbed if its nearest shells, of twelve or more atoms, lie, as a root mean square, over a tenth of the shortest bond from their places in either grain. A hole's radius is the distance from its middle to the nearest nucleus. Counts are for one boundary.", "excess_volume_A3_per_A2": 0.34, "repeat_in_coincidence_cells": 2, "repeat's_area_A2": 115.1, "the_boundary's_plane_is": "no mirror or glide plane", "disturbed_atoms_per_nm2": 39.1, "net_bonds_missing_per_nm2": 0.0, "bonds_cut_in_separation_per_nm2": 8.7, "shortest_distances_A": {"bicrystal": {"Ge–Ge": 2.4}, "bulk": {"Ge–Ge": 2.46}}, "roomiest_hole's_radius_A": {"bicrystal": 3.12, "bulk": 2.46}}, "r²SCAN_sites": {"about": "The 12 most disturbed of the boundary's unlike sites, and then the bulk's.", "columns": ["element", "height_over_the_boundary_A", "in_each_repeat", "bonds", "shortest_bond_A", "mean_bond_A", "voronoi_volume_A3", "bader_charge_e"], "rows": [["Ge", -0.19, 1, 4, 2.43, 2.49, 24.9, 0.0], ["Ge", -0.29, 1, 4, 2.43, 2.47, 22.9, 0.03], ["Ge", 1.03, 1, 4, 2.45, 2.5, 25.1, 0.0], ["Ge", 1.04, 1, 4, 2.46, 2.5, 25.0, 0.0], ["Ge", -0.59, 1, 4, 2.43, 2.5, 22.5, -0.02], ["Ge", -0.43, 1, 4, 2.43, 2.53, 24.1, 0.01], ["Ge", -1.24, 1, 4, 2.46, 2.5, 25.8, 0.0], ["Ge", -1.29, 1, 4, 2.45, 2.49, 24.9, 0.0], ["Ge", 1.89, 1, 4, 2.43, 2.48, 24.4, -0.01], ["Ge", 1.96, 1, 4, 2.43, 2.47, 24.2, -0.01], ["Ge", -1.88, 1, 4, 2.44, 2.48, 24.6, -0.01], ["Ge", -1.88, 1, 4, 2.44, 2.48, 24.2, -0.01], ["Ge", "bulk", null, 4, 2.46, 2.46, 22.9, 0.0]]}, "band_edges_eV": {"about": "The bicrystal's levels are of its sampled k-points alone, which can miss their extremes by tenths of an eV, and a level within about 0.05 eV of an edge can't be told from it. The grains' edges are the perfect crystal's, aligned by the potentials at the atoms in their middles, and where the grains differ, the edge nearer to midgap is taken, and their offset alone narrows the cell's gap. A level beyond its edge, or a gap wider than the crystal's, comes from that sampling or the thin grains, and means only that no level was found in the gap there.", "r²SCAN": {"gap": 0.54, "the_perfect_crystal's_gap": 0.35, "highest_filled_level_over_the_valence_edge": -0.28, "lowest_empty_level_over_the_conduction_edge": -0.09}, "HSE06": {"gap": 0.83, "the_perfect_crystal's_gap": 0.71, "highest_filled_level_over_the_valence_edge": -0.28, "lowest_empty_level_over_the_conduction_edge": -0.16}}, "r²SCAN_other_forms": [{"repeat_in_coincidence_cells": 2, "boundary_energy_J_m2": 0.537, "excess_volume_A3_per_A2": 0.34}, {"repeat_in_coincidence_cells": 2, "boundary_energy_J_m2": 0.576, "excess_volume_A3_per_A2": 0.31}], "r²SCAN_structure": {"about": "The relaxed bicrystal, in Cartesian Å. One boundary lies at z = 15.44, and the other at about 0.", "cell": [[8.028, 0.0, 0.0], [-2.007, 14.333, 0.0], [0.0, 0.0, 30.887]], "atoms": ["Ge 4.05 5.56 0.04", "Ge 0.07 5.53 0.05", "Ge 0.65 9.63 1.03", "Ge 3.22 9.64 1.04", "Ge 3.84 3.37 1.18", "Ge -0.15 3.36 1.24", "Ge 0.00 7.35 1.79", "Ge 3.89 7.36 1.80", "Ge 2.96 13.59 1.89", "Ge 0.41 13.56 1.96", "Ge 5.83 3.13 2.59", "Ge 1.87 3.11 2.62", "Ge 3.72 11.37 2.71", "Ge -0.07 11.29 2.74", "Ge 5.93 7.14 3.17", "Ge 1.92 7.01 3.29", "Ge 5.75 0.88 3.58", "Ge 1.89 0.88 3.66", "Ge 5.84 11.08 4.00", "Ge 1.84 11.04 4.26", "Ge 5.85 4.90 4.29", "Ge 1.86 4.82 4.37", "Ge 7.82 0.56 4.88", "Ge 5.84 8.82 5.00", "Ge 1.85 8.75 5.09", "Ge 3.85 0.67 5.09", "Ge -0.18 4.58 5.71", "Ge 3.88 4.60 5.75", "Ge 5.85 12.67 5.91", "Ge 1.85 12.72 6.04", "Ge -0.20 8.54 6.43", "Ge 3.86 8.53 6.47", "Ge -0.18 2.28 6.64", "Ge 3.88 2.36 6.80", "Ge -0.19 12.42 7.37", "Ge 3.87 12.41 7.38", "Ge -0.15 6.32 7.46", "Ge 3.90 6.32 7.50", "Ge 1.81 2.03 8.07", "Ge 5.91 2.01 8.11", "Ge -0.26 10.15 8.32", "Ge 3.78 10.15 8.35", "Ge 1.87 6.07 8.85", "Ge 5.91 6.05 8.88", "Ge -0.19 14.12 9.15", "Ge 3.87 14.11 9.17", "Ge 1.90 3.80 9.73", "Ge 1.72 9.88 9.74", "Ge 6.01 3.79 9.76", "Ge 5.76 9.88 9.76", "Ge 1.83 13.81 10.55", "Ge 5.85 13.83 10.60", "Ge 1.87 7.63 10.77", "Ge 5.91 7.62 10.79", "Ge 3.96 3.49 10.99", "Ge -0.03 3.55 11.15", "Ge 1.55 11.55 11.58", "Ge 5.60 11.56 11.59", "Ge 3.98 1.35 12.13", "Ge 3.91 7.29 12.16", "Ge -0.02 1.36 12.20", "Ge -0.10 7.31 12.23", "Ge 3.96 4.95 12.91", "Ge 3.52 11.22 12.99", "Ge -0.51 11.28 13.07", "Ge -0.03 4.99 13.14", "Ge 6.00 1.62 13.56", "Ge 2.03 1.62 13.57", "Ge 3.91 8.94 14.01", "Ge -0.10 8.98 14.06", "Ge 5.93 4.10 14.16", "Ge 2.05 4.09 14.20", "Ge 2.57 12.67 14.85", "Ge -1.48 12.76 15.02", "Ge 0.51 14.15 15.16", "Ge 4.41 14.21 15.25", "Ge 1.97 8.78 15.49", "Ge 5.95 8.81 15.49", "Ge 5.37 4.70 16.47", "Ge 2.81 4.69 16.48", "Ge 2.18 10.96 16.62", "Ge 6.17 10.97 16.69", "Ge 6.02 6.99 17.23", "Ge 2.13 6.98 17.24", "Ge 3.06 0.74 17.34", "Ge 5.61 0.77 17.40", "Ge 0.19 11.20 18.03", "Ge 4.15 11.22 18.07", "Ge 2.30 2.96 18.16", "Ge 6.09 3.04 18.18", "Ge 0.09 7.19 18.61", "Ge 4.10 7.32 18.73", "Ge 0.27 13.45 19.02", "Ge 4.13 13.45 19.10", "Ge 0.18 3.26 19.44", "Ge 4.18 3.29 19.70", "Ge 0.17 9.43 19.73", "Ge 4.16 9.51 19.82", "Ge -1.80 13.77 20.32", "Ge 0.18 5.51 20.44", "Ge 4.17 5.58 20.53", "Ge 2.17 13.67 20.53", "Ge 6.20 9.75 21.16", "Ge 2.14 9.74 21.19", "Ge 0.17 1.66 21.36", "Ge 4.18 1.61 21.48", "Ge 6.22 5.80 21.88", "Ge 2.16 5.80 21.91", "Ge 6.20 12.05 22.08", "Ge 2.14 11.97 22.24", "Ge 6.21 1.91 22.81", "Ge 2.15 1.92 22.82", "Ge 6.17 8.01 22.91", "Ge 2.12 8.01 22.94", "Ge 4.21 12.31 23.51", "Ge 0.11 12.32 23.55", "Ge 6.28 4.18 23.76", "Ge 2.24 4.18 23.79", "Ge 4.15 8.27 24.29", "Ge 0.11 8.28 24.32", "Ge 6.21 0.21 24.60", "Ge 2.15 0.22 24.61", "Ge 4.12 10.53 25.17", "Ge 4.30 4.45 25.19", "Ge 0.01 10.54 25.20", "Ge 0.26 4.46 25.21", "Ge 4.19 0.52 25.99", "Ge 0.17 0.50 26.04", "Ge 4.15 6.70 26.22", "Ge 0.11 6.71 26.23", "Ge 2.06 10.85 26.43", "Ge 6.05 10.79 26.59", "Ge 4.47 2.78 27.02", "Ge 0.42 2.78 27.03", "Ge 2.04 12.98 27.58", "Ge 2.12 7.04 27.61", "Ge 6.05 12.97 27.65", "Ge 6.12 7.02 27.67", "Ge 2.06 9.39 28.36", "Ge 2.50 3.12 28.44", "Ge 6.53 3.05 28.52", "Ge 6.05 9.35 28.58", "Ge 0.02 12.71 29.01", "Ge 3.99 12.71 29.01", "Ge 2.11 5.39 29.45", "Ge 6.12 5.35 29.51", "Ge 0.09 10.23 29.60", "Ge 3.97 10.24 29.65", "Ge 3.45 1.67 30.29", "Ge 7.50 1.58 30.46", "Ge 5.51 0.19 30.60", "Ge 1.61 0.12 30.69"]}, "notes_on_the_results": {"doubts": ["On the final mesh the cleaved cell has a force of 0.6 eV/Å left.", "The grains are distorted even in their middles (an atom's neighbours lie up to 0.15 Å from their places), so the two boundaries interact. ", "Its other forms may differ from it only in their grains' thickness.", "In HSE06 the cleaved cell is spin-polarised."]}, "run_times": ["search for the boundary's low forms, on Tersoff's potential for silicon (in LAMMPS) and the learned potential PET-MAD, 2 runs: 771 to 1,026 s each on 16 vCPUs (AMD EPYC).", "search for the boundary's low forms, on Kumagai's potential for silicon (in LAMMPS) and the learned potential PET-MAD, 2 runs: 822 to 1,094 s each on 16 vCPUs (AMD EPYC).", "r²SCAN relaxation of the bulk, in our DFT code (2 atoms): 6 s on 16 vCPUs (AMD EPYC).", "r²SCAN relaxation of one form of the boundary, with single points of it and of the perfect crystal, in our DFT code, 4 runs (152 atoms): 195 to 387 s each on 16 vCPUs (AMD EPYC 9755, AMD EPYC 9R45, Intel Xeon).", "r²SCAN single points of the bicrystal and the perfect crystal, in our DFT code (152 atoms): 449 s on 16 vCPUs (Intel Xeon).", "search for the weakest cut, on the learned potential PET-MAD (152 atoms): 160 s on 16 vCPUs (AMD EPYC).", "r²SCAN relaxation and single point of the cleaved cell, in our DFT code, 2 runs (152 atoms): 974 to 1,476 s each on 32 vCPUs (AMD EPYC, Intel Xeon).", "HSE06 relaxation of the bulk, in our DFT code (2 atoms): 26 s on 16 vCPUs (AMD EPYC).", "HSE06 single points of the bicrystal and the perfect crystal, in our DFT code (152 atoms): 61 s on one H100.", "HSE06 single point of the cleaved cell, in our DFT code (152 atoms): 110 s on one H100.", "PBEsol relaxation of the bulk, in our DFT code (2 atoms): 5 s on 16 vCPUs (AMD EPYC).", "PBEsol single points of the bicrystal and the perfect crystal, in our DFT code (152 atoms): 18 s on one H100.", "PBEsol single point of the cleaved cell, in our DFT code (152 atoms): 21 s on one H100.", "r²SCAN single points of the bicrystal and the perfect crystal, in our DFT code, 2 runs (152 atoms): 20 to 56 s each on one H100.", "search for the perfect crystal's weakest flat cut, on the learned potential PET-MAD (36 atoms): 41 s on 8 vCPUs (AMD EPYC).", "r²SCAN relaxation and single point of the cleaved cell, in our DFT code (36 atoms): 2,131 s on 8 vCPUs (Intel Xeon)."]}